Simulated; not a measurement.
{"formula": "Y3GeC", "space_group": "Pnma", "property": "magnetic ground state among collinear orders", "method": {"name": "r²SCAN", "program": "dft", "known_error": "On metals with no moment on V to Ni or in an f shell in our tests, it told rightly whether a magnet has a net moment or is an antiferromagnet in 4 of 7, gave moments to 7 of 18 that have no magnetic order, and made weak magnets' moments several times too large. Its competing phases and elements may have used any of our builds. Put on one zero, their energies agreed within 0.13 meV per atom in nine of ten, but about one magnetic run in fifty ended in another state."}, "notes": ["The moments are spins alone, and a site's is that within a sphere whose radius is about 0.4 of its atom's shortest bond.", "A label such as Y1 counts that element's sites, in the structure's order.", "The polarisation is averaged over about 0.1 eV."], "caution": "Some of these results are doubtful; see the notes after them.", "structure": {"cell": {"a": 7.134, "b": 9.623, "c": 6.514}, "sites": [["Y", "4c", 0.0303, 0.25, 0.0945], ["Y", "8d", 0.1931, 0.0456, 0.6886], ["Ge", "4c", 0.4203, 0.25, 0.9635], ["C", "4a", 0, 0, 0]], "relaxed_in": "r²SCAN", "starting_structure": "a guess, made by putting other elements into another crystal's structure, and relaxing or resizing it with learned potentials"}, "values": {"magnetic_order": "ferromagnetic", "kind_of_order_is_decided_in_this_method": true, "net_moment_μB_per_formula_unit": 0.95, "magnetisation_T": 0.099, "site_moments_μB": {"Y1": 0.08, "Y2": 0.09, "Ge": -0.04, "C": -0.07}, "spin_polarisation_at_fermi_level_percent": 82, "list_of_orders": [{"order": "parallel spins", "energy_meV_per_magnetic_atom": 0}, {"order": "no moments", "energy_meV_per_magnetic_atom": 12.0}]}, "ground_state": {"method": "r²SCAN", "program": "dft", "energy_above_hull_meV_per_atom": 14}, "notes_on_the_results": {"notes": ["By their coarse meshes of k-points, the list's energies can be several meV off.", "Learned potentials relaxed some other structures of this formula and put them higher, and DFT didn't calculate them, so one may still be lower.", "DFT often gives a metal weak moments that the real one lacks, so this one's may not be real.", "This is the lowest state found from eight collinear starts. The list's distances and energies, per Y, are from rougher runs with fewer k-points, on the structure relaxed from parallel spins. With the two compared states relaxed and with the full k-points, the best other state lies 7.1 meV per Y higher. Most of the moment lies outside the spheres of the atoms that count as magnetic, so these energies aren't couplings between those atoms' spins.", "It isn't a half-metal: the minority spin has a gap of 0.35 eV, but the Fermi level lies 0.29 eV above it."]}}